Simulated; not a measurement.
{"formula": "RaGeTeO6", "space_group": "P-6c2", "property": "effective masses", "method": {"name": "r²SCAN without spin–orbit coupling or phonons, as the bare bands' conductivity masses, averaged over each edge's carriers at 300 K", "program": "The DFT code and BoltzTraP2 26.3.1", "known_error": "In our tests against HSE06 with spin–orbit coupling, r²SCAN's mean masses were 8% off for the electrons of 12 semiconductors and 13% off for the holes of nine, which were mostly too light."}, "notes": ["A carrier's mass is the harmonic mean over directions.", "The distance to the next band is the least at one k-point, among the states within 0.1 eV of the edge.", "Spin–orbit coupling on its heavy atoms can change the masses markedly.", "The remaining notes are on the crystal's structure and ground state.", "Nearly all the compounds of Ra from which the hull is built are copies of like elements' compounds, so a missing competing phase is likelier than usual.", "The gap in r²SCAN is typically 20 to 30% too narrow, by our tests."], "values": {"electron_mass_mₑ": 0.45, "electron_masses_by_direction_mₑ": {"in the ab plane": 0.42, "along c": 0.54}, "electron_density_of_states_mass_mₑ": 0.44, "effective_density_of_conduction_states_at_300_K_per_cm3": 7.4e+18, "conduction_bottom_at": "Γ", "distance_to_the_next_conduction_band_eV": 0.61, "hole_mass_mₑ": 2.3, "hole_masses_by_direction_mₑ": {"in the ab plane": 2.9, "along c": 1.6}, "hole_density_of_states_mass_mₑ": 3.7, "effective_density_of_valence_states_at_300_K_per_cm3": 1.8e+20, "valence_top_at": "K", "distance_to_the_next_valence_band_eV": 0.1}, "structure": {"cell": {"a": 5.125, "c": 12.038}, "sites": [["Ra", "2b", 0, 0, 0.25], ["Ge", "2c", "1/3", "2/3", 0], ["Te", "2e", "2/3", "1/3", 0], ["O", "12l", 0.0038, 0.3912, 0.0905]], "relaxed_in": "r²SCAN", "starting_structure": "a guess, made by putting other elements into another crystal's structure, with its cell estimated from like compounds, by learned potentials and a fit to DFT's volumes"}, "ground_state": {"method": "r²SCAN", "program": "dft", "energy_above_hull_meV_per_atom": 0, "magnetic_order": "none"}, "run_times": {"this_property": ["r²SCAN single point with band energies (18 atoms, 50 k-points, bands at 30 k-points): 71 s on 4 vCPUs (Intel Xeon).", "r²SCAN single point with band energies, 4 runs (18 atoms, 50 k-points): from 51 s (bands at 133 k-points) to 96 s (bands at 320 k-points) on 16 vCPUs (Intel Xeon), summing to 4.8 min.", "BoltzTraP2, band interpolation and Boltzmann transport (18 atoms, 8 bands, 273 irreducible k-points): 8 s on 4 vCPUs (AMD EPYC).", "Together these used 83 vCPU-minutes."]}}